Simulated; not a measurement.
{"reaction": "Ti(N(CH3)2)2Cl2 + HI → Ti(N(CH3)2)2ClI + HCl", "what": "Protolysis in the gas: the I of HI takes the place of Cl on Ti, and that leaves with its H.", "about": "One reaction of two uncharged molecules in the gas. The first is a precursor for atomic layer or chemical vapour deposition, a fragment of one or the product of its earlier exchanges, and the other a co-reactant, etchant, by-product or radical that it may meet. Such reactions run where doses overlap, and are only analogues of those on a surface. The reaction was listed by rule, so the same pair may react faster in another way, and its molecules may never have been made. Each is taken as a monomer, though some, such as BH3 and many of Al's, dimerise. Formulas show which atoms are joined, and no multiple bonds.", "method": {"program": "PySCF 2.15.1, in Gaussian basis sets with density fitting. Elements beyond Kr have scalar-relativistic core potentials, and lighter ones no relativity.", "search": "The learned potential OrbMol-v2 searched each molecule's shapes, conformers and spins. It sought the path from random guesses with the bonds half made, and by drawing the free molecules together, and followed each saddle down on both sides. Isomers of one complex are taken to interconvert freely.", "structures": "The lowest few forms of each molecule and the lowest path's saddles were relaxed in ωB97X-D3(BJ), in def2-TZVP with def2-SVP on C and H. So were that path's intermediates, and the reactants' complex and the deepest one where the potential binds them by over 34 kJ/mol, in one whole spin. That functional also gave the harmonic vibrations (by finite differences), the dipoles, the Mayer bond orders and the Hirshfeld charges, whose free atoms are spherical, spin-restricted Hartree–Fock ones.", "energies": "Single points on those structures in def2-TZVPD, with no counterpoise correction. ωB97M-V is the main method, and each molecule has the spin that is lowest in it. Open shells are unrestricted, and so is a singlet saddle, pair's complex or molecule with a partly filled d shell, where ωB97X-D3(BJ) finds that lower. Those states were tested for stability only in that functional, from which the others start. The d⁰ molecules of Cr, Ru and Os were tested too, unless a doubt says otherwise, but are taken as open shells only where all four functionals prefer that by 8 kJ/mol or more, since exact exchange favours it. Other singlet molecules are restricted and untested. r²SCAN has no exact exchange, and usually puts barriers too low. Spin–orbit coupling is left out, but for the levels of free O, OH and halogen atoms, which are from separate first-order PBE0 runs in our DFT code.", "thermal_terms": "Ideal gases at 1 bar, of rigid rotors with unscaled harmonic vibrations, each in one conformer. The entropy of modes under about 100 cm⁻¹ is damped by Grimme's formula. All the methods share these terms.", "rates": "Transition-state theory from the free reactants over each saddle, with Eckart's tunnelling. That is in series with their meeting, as hard spheres 5 Å across, and with the products' parting, by detailed balance with such a meeting (or for a single product, with its falling apart at kT/h). They're forward rates, in the limit of high pressure, with any complex in a steady state. An error of 10 kJ/mol changes one eightfold at 300 °C. The shared entropies' error can be tenfold too, and isn't in the spread."}, "known_errors": ["Against measurements on small molecules, ωB97M-V missed three of our five marks. Its reaction enthalpies are off by 7 kJ/mol on average (8%) in 27 cases with no transition metal, which passed, and by 20 (24%) in 14 with one, which missed. Its 16 rates of abstraction are off threefold on average, which passed. Its 12 other rates are off twentyfold, and their changes between like cases by 106%, which missed. The worst are its only two of transition metals: Ti(NMe2)4 with NH3 is ten million times too slow, for no known reason, and Fe(CO)4 with H2, which changes spin, 20,000 times too fast. Its 20 activation energies are off by 7 kJ/mol (42%), which missed. In that order CCSD(T), which lacks that Ti case, is off by 6%, 16%, elevenfold, eightfold and 21%. Four more cases have no calculated rate. Nearly all the rates are of silanes and germanes, and none is of Mo, W, Ru, Rh or Ir, nor of an exchange between centres, a silylation, an addition to an oxo or a transfer of O.", "In 47 random cases with a rate, most of them small, a separate search from other random starts gave one over ten times higher in 1 (2%), by 300,000 times, and over ten times lower in 2.", "DFT refines only the potential's lowest saddle for a stage, unless that fails. "], "molecules": {"Ti(N(CH3)2)2Cl2": {"spin": "singlet", "reacting_bonds": ["Ti–Cl 2.23 Å, order 1.03"], "dipole_D": 4.69, "symmetry_number": 1}, "HI": {"spin": "singlet", "reacting_bonds": ["H–I 1.61 Å, order 0.99"], "dipole_D": 0.51, "symmetry_number": 1}, "Ti(N(CH3)2)2ClI": {"spin": "singlet", "reacting_bonds": ["Ti–I 2.59 Å, order 1.04"], "dipole_D": 4.9, "symmetry_number": 1}, "HCl": {"spin": "singlet", "reacting_bonds": ["H–Cl 1.28 Å, order 0.99"], "dipole_D": 1.26, "symmetry_number": 1}}, "reaction_enthalpy_at_298_K_kJ_mol": {"ωB97M-V": 9.3, "PW6B95-D3(BJ)": 4.9, "PBE0-D3(BJ)": 4.6, "r²SCAN-D4": 9.6, "range": "5.0 kJ/mol, of values near zero", "signs": "agree"}, "of_which_zero_point_kJ_mol": 2.7, "reaction_entropy_at_298_K_J_mol_K": -6.3, "ωB97M-V_reaction_free_energy_at_1_bar_kJ_mol": {"100 °C": 11.8, "200 °C": 12.7, "300 °C": 13.5, "400 °C": 14.5}, "paths": [{"whole_spin": "singlet", "tries": 208, "path": "The lowest found. A lower one may exist.", "stages": [{"saddle_between": "the reactants' complex and the products' complex, by descents on the potential, whose saddle is like this one", "imaginary_mode_cm-1": "285i", "enthalpy_over_the_free_reactants_at_298_K_kJ_mol": {"ωB97M-V": 44.9, "PW6B95-D3(BJ)": 33.0, "PBE0-D3(BJ)": 24.8, "r²SCAN-D4": 26.3, "range": "20.1 kJ/mol, 62% of their mean size", "signs": "agree"}, "of_which_zero_point_kJ_mol": -2.1, "entropy_at_298_K_J_mol_K": -158.2, "parting": ["Ti–Cl 2.45 Å, order 0.66", "H–I 1.80 Å, order 0.55"], "forming": ["Ti–I 3.05 Å, order 0.47", "H–Cl 1.64 Å, order 0.35"], "charge_on_the_first_reactants_atoms_e": 0.04, "structure_Å": "Ti 0.00 0.00 0.00; C 1.53 -1.09 -2.39; H 1.70 -0.35 -3.19; H 2.42 -1.11 -1.74; H 1.43 -2.09 -2.85; N 0.35 -0.77 -1.62; C -0.90 -0.85 -2.35; H -0.89 -0.21 -3.25; H -1.74 -0.50 -1.71; H -1.13 -1.89 -2.63; C 2.82 0.58 0.60; H 3.53 -0.17 0.98; H 3.13 1.58 0.96; H 2.87 0.60 -0.50; N 1.47 0.28 1.05; C 1.31 0.31 2.50; H 0.26 0.15 2.78; H 1.64 1.28 2.91; H 1.92 -0.49 2.97; Cl -1.83 1.49 0.62; Cl -1.05 -1.70 1.05; I 0.55 2.61 -1.47; H -0.85 2.34 -0.37"}]}], "rates": {"°C": [100, 200, 300, 400], "log10_rate_constant_cm3_per_molecule_and_s": {"ωB97M-V": [-21.0, -19.5, -18.5, -17.8], "PW6B95-D3(BJ)": [-19.3, -18.2, -17.4, -16.8], "PBE0-D3(BJ)": [-18.2, -17.3, -16.7, -16.2], "r²SCAN-D4": [-18.4, -17.4, -16.8, -16.3], "range": [2.8, 2.2, 1.8, 1.6]}, "ωB97M-V_log10_chance_per_collision": [-11.4, -9.9, -9.0, -8.3], "ωB97M-V_limited_at_300_°C_by": "a saddle", "ωB97M-V_tunnelling_factor_at_the_highest_saddle": [1.1, 1.0, 1.0, 1.0]}, "run_times": ["search over shapes, conformers and spins, with the learned potential OrbMol-v2, 4 runs (2 to 21 atoms): 7 to 84 s each on 4 vCPUs (AMD EPYC, Intel Xeon).", "ωB97X-D3(BJ) relaxations and vibrations, and single points in four functionals, in PySCF (21 atoms): 2,539 s on 8 vCPUs (AMD EPYC).", "ωB97X-D3(BJ) relaxations and vibrations, and single points in four functionals, in PySCF, 2 runs (2 atoms): 8 to 11 s each on 4 vCPUs (AMD EPYC).", "ωB97X-D3(BJ) relaxations and vibrations, and single points in four functionals, in PySCF (21 atoms): 1,473 s on 16 vCPUs (AMD EPYC).", "search for a reaction's path, with the learned potential OrbMol-v2, 2 runs (23 atoms): 800 to 1,207 s each on 16 vCPUs (AMD EPYC).", "ωB97X-D3(BJ) saddle search and vibrations, and single points in four functionals, in PySCF (23 atoms): 2,759 s on 16 vCPUs (Intel Xeon)."]}